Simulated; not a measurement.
{"subject": "Diffusion of Re along the (10-11)[1-210] symmetric tilt boundary of Ru (hcp)", "series": ["Solutes and the host's own atoms diffusing along the (10-11)[1-210] symmetric tilt boundary of Ru (hcp), in which the moving element changes", "Diffusion of Re along grain boundaries of Ru (hcp), in which the boundary changes", "Diffusion of Re along the (10-11)[1-210] symmetric tilt boundary of metals, in which the host changes"], "method": "Plane-wave PAW r²SCAN, at a cutoff of 450 eV, with no spin–orbit coupling, zero-point energy, tunnelling or entropy. The periodic cell has 140 sites and one defect, 8.3 Å from its images. Its size is fixed, as are the atoms at its second boundary, 14.4 Å away. The perfect crystal's cell has 96 sites, and meshes that are about as dense. A learned potential proposed the defect's forms and the hops between them, some of several atoms at once, within about 4.5 Å of the boundary. An optimiser of ours then relaxed on r²SCAN's forces the forms that might be lowest, and the forms and saddles of the lowest routes, aiming at 0.03 eV/Å, on 6 k-points and with a Gaussian smearing of 0.25 eV. Those runs had no spin. It passed by those of the host's hops that the potential, corrected by the case's DFT results, put about 0.3 eV or more under their route's top. Hops in which atoms pass from site to site in a ring round the cell were left out. Each relaxed hop was traced from end to end, in steps that move no atom by more than about 1 Å, so a short one may have no points but its ends and its top. No frequencies were calculated. Each energy is a single point on 29 k-points, with a search for lower electronic states, extrapolated from a smearing of 0.15 eV. There the program solves a few k-points and interpolates to the rest, and the search's trials take a coarser mesh. The other methods are such single points on r²SCAN's deciding structures, on 29 k-points, scaled to their own volume of Ru: PBEsol (360 eV, lengths × 0.9954) and RPBE (360 eV, lengths × 1.0116). Lengths, charges and moments are r²SCAN's. A route is a chain of hops that carries Re on without end, at least partly along the named direction, and its migration barrier is its highest point over that defect's lowest form. A guest and its vacancy or extra atom travel together, within about half the cell's width, so routes on which they part are left out. Each activation energy counts from the lowest state in its own cell, so where the boundary binds the mover it can have a higher one than the crystal and still carry more. An activation energy adds the cost of forming that defect from the lowest state of Re in the same cell, with the host's atoms taken from or given to the perfect crystal.", "known_errors": "In random cases without a gap, a second search, twice as hard and on another potential, changed the easiest direction's value by 0.03 eV on average (2% of the mean value), and by over 0.1 eV in 4 of 32, and the other direction's by 0.02 eV on average (1% of the mean value), and by over 0.1 eV in 3 of 32. In tests, mostly of metals' grain boundaries, a new search in a cell of about twice the area changed the easiest direction's value by 0.15 eV on average (8% of the mean value), and by over 0.1 eV in 7 of 12, and the other direction's by 0.13 eV on average (6% of the mean value), and by over 0.1 eV in 3 of 11. One ordered boundary or interface at 0 K isn't a real one, which is more disordered and has many routes.", "lab_check": "This sort missed its lab check, of activation energies in metals. Differences between guests in one metal were off by 0.41 eV, or 148% of their measured size. Differences between metals' self-diffusion were off by 0.50 eV, or 54% of their measured size. Most guests' measurements are of the triple product, which includes segregation, and were compared with the route's top over the guest in the perfect crystal. The median of three of our higher-energy boundaries stood for a polycrystal. Each was taken in its easiest direction, though a real polycrystal needs the harder ones too.", "clean_boundary": {"method": "r²SCAN", "crystal": "hcp", "disorientation_deg": 57.59, "energy_J_m2": 0.591, "excess_volume_A": 0.06, "work_of_separation_J_m2": 5.73, "roomiest_hole_radius_A": 1.89, "roomiest_hole_radius_in_the_bulk_A": 1.89, "repeat_in_coincidence_cells": 1, "found_by": "A search of 1,969 trials on interatomic potentials, ranked by the learned PET-MAD, varied the grains' slide, the boundary's number of atoms and its repeat, at the crystal's composition. r²SCAN relaxed the lowest candidates, and this is the lowest of those that ended soundly, or the simplest that ties with it."}, "in_the_perfect_crystal": [{"defect": "Re on a site", "searched": {"PET-MAD": {"starts": 5, "forms": 1}, "r²SCAN": {"forms": 1}}, "forms": [{"form": "A", "Re": {"neighbours_A": {"Ru": [2.64, 2.64, 2.64, 2.64, 2.64, 2.64, 2.71, 2.71, 2.71, 2.71, 2.71, 2.71]}, "next_atom_beyond_those_A": 3.78, "Voronoi_volume_A3": 13.5, "from_the_nearest_Ru_site_A": 0.0, "Bader_charge_e": 0.35}, "over_the_lowest_form_eV": {"r²SCAN": 0.0}}], "lowest_form_over_the_lowest_state_of_Re_here_eV": {"r²SCAN": 0.0, "PBEsol": 0.0, "RPBE": 0.0}}, {"defect": "Re in place of Ru, with one Ru vacancy", "searched": {"PET-MAD": {"starts": 40, "forms": 13, "paths": 31}, "r²SCAN": {"forms": 12, "paths": 2, "further_tops_looked_at": 2}}, "forms": [{"form": "A", "Re": {"neighbours_A": {"Ru": [2.64, 2.64, 2.64, 2.64, 2.64, 2.65, 2.71, 2.71, 2.71, 2.71, 2.72, 2.72]}, "next_atom_beyond_those_A": 3.77, "Voronoi_volume_A3": 13.6, "from_the_nearest_Ru_site_A": 0.0, "Bader_charge_e": 0.38}, "emptiest_Ru_site_before_it_was_emptied": {"neighbours_A": {"Ru": [2.64, 2.64, 2.64, 2.64, 2.64, 2.64, 2.7, 2.7, 2.7, 2.7, 2.7, 2.7]}, "next_atom_beyond_those_A": 3.78, "Voronoi_volume_A3": 13.5}, "nearest_atom_to_that_site_now_A": 2.61, "Re_to_that_A": 5.41, "over_the_lowest_form_eV": {"r²SCAN": 0.0}}, {"form": "B", "Re": {"neighbours_A": {"Ru": [2.64, 2.64, 2.64, 2.65, 2.65, 2.66, 2.69, 2.7, 2.71, 2.71, 2.71, 2.72]}, "next_atom_beyond_those_A": 3.77, "Voronoi_volume_A3": 13.5, "from_the_nearest_Ru_site_A": 0.02, "Bader_charge_e": 0.36}, "emptiest_Ru_site_before_it_was_emptied": {"neighbours_A": {"Ru": [2.64, 2.64, 2.64, 2.64, 2.64, 2.64, 2.7, 2.7, 2.7, 2.7, 2.7, 2.7]}, "next_atom_beyond_those_A": 3.78, "Voronoi_volume_A3": 13.5}, "nearest_atom_to_that_site_now_A": 2.6, "Re_to_that_A": 5.03, "over_the_lowest_form_eV": {"r²SCAN": 0.01}}, {"form": "C", "Re": {"neighbours_A": {"Ru": [2.63, 2.63, 2.64, 2.64, 2.64, 2.65, 2.71, 2.71, 2.71, 2.71, 2.71, 2.72]}, "next_atom_beyond_those_A": 3.78, "Voronoi_volume_A3": 13.5, "from_the_nearest_Ru_site_A": 0.02, "Bader_charge_e": 0.34}, "emptiest_Ru_site_before_it_was_emptied": {"neighbours_A": {"Ru": [2.64, 2.64, 2.64, 2.64, 2.64, 2.64, 2.7, 2.7, 2.7, 2.7, 2.7, 2.7]}, "next_atom_beyond_those_A": 3.78, "Voronoi_volume_A3": 13.5}, "nearest_atom_to_that_site_now_A": 2.61, "Re_to_that_A": 3.76, "over_the_lowest_form_eV": {"r²SCAN": 0.04}}, {"form": "D", "Re": {"neighbours_A": {"Ru": [2.63, 2.63, 2.63, 2.63, 2.65, 2.65, 2.65, 2.71, 2.71, 2.75, 2.75]}, "next_atom_beyond_those_A": 3.74, "Voronoi_volume_A3": 14.6, "from_the_nearest_Ru_site_A": 0.05, "Bader_charge_e": 0.34}, "emptiest_Ru_site_before_it_was_emptied": {"neighbours_A": {"Ru": [2.64, 2.64, 2.64, 2.64, 2.64, 2.64, 2.7, 2.7, 2.7, 2.7, 2.7, 2.7]}, "next_atom_beyond_those_A": 3.78, "Voronoi_volume_A3": 13.5}, "nearest_atom_to_that_site_now_A": 2.6, "Re_to_that_A": 2.6, "over_the_lowest_form_eV": {"r²SCAN": 0.08}}], "lowest_form_over_the_lowest_state_of_Re_here_eV": {"r²SCAN": 2.83, "PBEsol": 3.06, "RPBE": 2.67}, "main_hops": [{"hop": 1, "between_forms": ["D", "D"], "atoms_that_move_A": [["Re", 2.55]], "Re_at_the_top": {"neighbours_A": {"Ru": [2.45, 2.45, 2.45, 2.45]}, "next_atom_beyond_those_A": 2.97, "Voronoi_volume_A3": 17.2, "Bader_charge_e": 0.36}, "top_over_its_two_ends_eV": {"r²SCAN": [2.37, 2.37]}, "top_over_the_lowest_form_eV": {"r²SCAN": 2.45}}, {"hop": 2, "between_forms": ["D", "one that isn't listed"], "atoms_that_move_A": [["Ru", 2.58]], "Ru_at_the_top": {"neighbours_A": {"Re": [2.43], "Ru": [2.46, 2.46, 2.49]}, "next_atom_beyond_those_A": 2.93, "Voronoi_volume_A3": 17.3, "Bader_charge_e": 0.02}, "top_over_the_lowest_form_eV": {"r²SCAN": 2.46}}], "lowest_route_in_any_direction": {"hops_in_a_repeat": 6, "repeat_A": 4.26, "highest_hop": 2, "migration_barrier_eV": {"r²SCAN": 2.46, "PBEsol": 2.54, "RPBE": 2.28}}}, {"defect": "Re as an interstitial, or on a site beside an interstitial Ru atom", "not_calculated": "The learned potential put this defect's forms, and any routes that it found, over 1 eV above another's."}], "at_the_boundary": [{"defect": "Re on a site", "searched": {"PET-MAD": {"starts": 22, "forms": 6}, "r²SCAN": {"forms": 5}}, "forms": [{"form": "A", "Re": {"height_A": 0.0, "neighbours_A": {"Ru": [2.62, 2.62, 2.63, 2.7, 2.7, 2.73, 2.73, 2.73, 2.73, 2.88, 2.88, 2.88, 2.89]}, "next_atom_beyond_those_A": 3.77, "Voronoi_volume_A3": 14.1, "from_the_nearest_Ru_site_A": 0.01, "Bader_charge_e": 0.33}, "over_the_lowest_form_eV": {"r²SCAN": 0.0}}, {"form": "B", "Re": {"height_A": 4.29, "neighbours_A": {"Ru": [2.63, 2.64, 2.64, 2.65, 2.65, 2.67, 2.68, 2.68, 2.71, 2.71, 2.72, 2.72]}, "next_atom_beyond_those_A": 3.78, "Voronoi_volume_A3": 13.5, "from_the_nearest_Ru_site_A": 0.01, "Bader_charge_e": 0.36}, "over_the_lowest_form_eV": {"r²SCAN": 0.04}}, {"form": "C", "Re": {"height_A": 2.27, "neighbours_A": {"Ru": [2.52, 2.6, 2.64, 2.64, 2.69, 2.69, 2.69, 2.69, 2.7, 2.7, 2.87, 2.87]}, "next_atom_beyond_those_A": 3.7, "Voronoi_volume_A3": 13.7, "from_the_nearest_Ru_site_A": 0.01, "Bader_charge_e": 0.37}, "over_the_lowest_form_eV": {"r²SCAN": 0.07}}], "lowest_form_over_the_lowest_state_of_Re_here_eV": {"r²SCAN": 0.0, "PBEsol": 0.0, "RPBE": 0.0}}, {"defect": "Re in place of Ru, with one Ru vacancy", "searched": {"PET-MAD": {"starts": 134, "forms": 106, "paths": 160}, "r²SCAN": {"forms": 19, "paths": 10, "further_tops_looked_at": 2}}, "forms": [{"form": "A", "Re": {"height_A": 0.0, "neighbours_A": {"Ru": [2.51, 2.51, 2.59, 2.59, 2.6, 2.62, 2.62, 2.64, 2.64, 2.71, 2.77]}, "next_atom_beyond_those_A": 3.67, "Voronoi_volume_A3": 13.1, "from_the_nearest_Ru_site_A": 0.04, "Bader_charge_e": 0.41}, "emptiest_Ru_site_before_it_was_emptied": {"height_A": 0.0, "neighbours_A": {"Ru": [2.53, 2.53, 2.61, 2.61, 2.61, 2.61, 2.62, 2.62, 2.62, 2.7, 2.7]}, "next_atom_beyond_those_A": 3.7, "Voronoi_volume_A3": 13.0}, "nearest_atom_to_that_site_now_A": 2.41, "Re_to_that_A": 5.04, "over_the_lowest_form_eV": {"r²SCAN": 0.0}}, {"form": "B", "Re": {"height_A": 0.0, "neighbours_A": {"Ru": [2.63, 2.63, 2.69, 2.69, 2.7, 2.7, 2.71, 2.71, 2.88, 2.88, 2.88, 2.88]}, "next_atom_beyond_those_A": 3.75, "Voronoi_volume_A3": 15.1, "from_the_nearest_Ru_site_A": 0.01, "Bader_charge_e": 0.32}, "emptiest_Ru_site_before_it_was_emptied": {"height_A": 0.0, "neighbours_A": {"Ru": [2.53, 2.53, 2.61, 2.61, 2.61, 2.61, 2.62, 2.62, 2.62, 2.7, 2.7]}, "next_atom_beyond_those_A": 3.7, "Voronoi_volume_A3": 13.0}, "nearest_atom_to_that_site_now_A": 2.42, "Re_to_that_A": 2.63, "over_the_lowest_form_eV": {"r²SCAN": 0.04}}, {"form": "C", "Re": {"height_A": 0.0, "neighbours_A": {"Ru": [2.56, 2.61, 2.64, 2.69, 2.69, 2.75, 2.75, 2.77, 2.77, 2.78, 2.9, 2.9]}, "next_atom_beyond_those_A": 3.75, "Voronoi_volume_A3": 14.8, "from_the_nearest_Ru_site_A": 0.07, "Bader_charge_e": 0.31}, "emptiest_Ru_site_before_it_was_emptied": {"height_A": 0.0, "neighbours_A": {"Ru": [2.53, 2.53, 2.61, 2.61, 2.61, 2.61, 2.62, 2.62, 2.62, 2.7, 2.7]}, "next_atom_beyond_those_A": 3.7, "Voronoi_volume_A3": 13.0}, "nearest_atom_to_that_site_now_A": 2.41, "Re_to_that_A": 2.56, "over_the_lowest_form_eV": {"r²SCAN": 0.06}}, {"form": "D", "Re": {"height_A": 1.86, "neighbours_A": {"Ru": [2.59, 2.61, 2.65, 2.67, 2.67, 2.69, 2.7, 2.71, 2.71, 2.72, 2.73]}, "next_atom_beyond_those_A": 3.74, "Voronoi_volume_A3": 14.5, "from_the_nearest_Ru_site_A": 0.03, "Bader_charge_e": 0.33}, "emptiest_Ru_site_before_it_was_emptied": {"height_A": 0.0, "neighbours_A": {"Ru": [2.53, 2.53, 2.61, 2.61, 2.61, 2.61, 2.62, 2.62, 2.62, 2.7, 2.7]}, "next_atom_beyond_those_A": 3.7, "Voronoi_volume_A3": 13.0}, "nearest_atom_to_that_site_now_A": 2.41, "Re_to_that_A": 2.58, "over_the_lowest_form_eV": {"r²SCAN": 0.12}}, {"form": "E", "Re": {"height_A": 0.0, "neighbours_A": {"Ru": [2.51, 2.51, 2.59, 2.59, 2.6, 2.62, 2.64, 2.64, 2.65, 2.74]}, "next_atom_beyond_those_A": 3.59, "Voronoi_volume_A3": 14.0, "from_the_nearest_Ru_site_A": 0.05, "Bader_charge_e": 0.36}, "emptiest_Ru_site_before_it_was_emptied": {"height_A": 0.0, "neighbours_A": {"Ru": [2.53, 2.53, 2.61, 2.61, 2.61, 2.61, 2.62, 2.62, 2.62, 2.7, 2.7]}, "next_atom_beyond_those_A": 3.7, "Voronoi_volume_A3": 13.0}, "nearest_atom_to_that_site_now_A": 2.41, "Re_to_that_A": 2.65, "over_the_lowest_form_eV": {"r²SCAN": 0.16}}, {"form": "F", "Re": {"height_A": 0.03, "neighbours_A": {"Ru": [2.49, 2.53, 2.61, 2.61, 2.61, 2.63, 2.63, 2.63, 2.64, 2.71, 2.72]}, "next_atom_beyond_those_A": 3.67, "Voronoi_volume_A3": 13.0, "from_the_nearest_Ru_site_A": 0.03, "Bader_charge_e": 0.36}, "emptiest_Ru_site_before_it_was_emptied": {"height_A": 2.28, "neighbours_A": {"Ru": [2.53, 2.61, 2.63, 2.63, 2.68, 2.68, 2.68, 2.68, 2.7, 2.7, 2.89, 2.89]}, "next_atom_beyond_those_A": 3.7, "Voronoi_volume_A3": 13.7}, "nearest_atom_to_that_site_now_A": 2.4, "Re_to_that_A": 3.68, "over_the_lowest_form_eV": {"r²SCAN": 0.6}}, {"form": "G", "Re": {"height_A": 0.07, "neighbours_A": {"Ru": [2.49, 2.55, 2.57, 2.59, 2.61, 2.62, 2.63, 2.67, 2.67, 2.76]}, "next_atom_beyond_those_A": 3.61, "Voronoi_volume_A3": 14.2, "from_the_nearest_Ru_site_A": 0.11, "Bader_charge_e": 0.35}, "emptiest_Ru_site_before_it_was_emptied": {"height_A": 1.88, "neighbours_A": {"Ru": [2.61, 2.61, 2.61, 2.67, 2.68, 2.68, 2.7, 2.7, 2.72, 2.72, 2.72, 2.72]}, "next_atom_beyond_those_A": 3.76, "Voronoi_volume_A3": 13.6}, "nearest_atom_to_that_site_now_A": 2.5, "Re_to_that_A": 2.5, "over_the_lowest_form_eV": {"r²SCAN": 0.76}}], "lowest_form_over_the_lowest_state_of_Re_here_eV": {"r²SCAN": 1.96, "PBEsol": 2.17, "RPBE": 1.84}, "main_hops": [{"hop": 1, "between_forms": ["E", "E"], "atoms_that_move_A": [["Re", 2.6]], "Re_at_the_top": {"height_A": 0.0, "neighbours_A": {"Ru": [2.38, 2.38, 2.42, 2.75, 2.75, 2.75, 2.75, 2.82, 2.82]}, "next_atom_beyond_those_A": 3.5, "Voronoi_volume_A3": 15.5, "Bader_charge_e": 0.42}, "top_over_its_two_ends_eV": {"r²SCAN": [1.58, 1.58]}, "top_over_the_lowest_form_eV": {"r²SCAN": 1.74}}, {"hop": 2, "between_forms": ["F", "one that isn't listed"], "atoms_that_move_A": [["Ru", 2.64]], "Ru_at_the_top": {"height_A": 2.1, "neighbours_A": {"Ru": [2.45, 2.54, 2.54, 2.56, 2.67, 2.69, 2.75], "Re": [2.59]}, "next_atom_beyond_those_A": 3.4, "Voronoi_volume_A3": 16.5, "Bader_charge_e": 0.03}, "top_over_the_lowest_form_eV": {"r²SCAN": 1.99}}, {"hop": 3, "between_forms": ["E", "F"], "atoms_that_move_A": [["Ru", 2.29]], "Ru_at_the_top": {"height_A": 0.99, "neighbours_A": {"Ru": [2.52, 2.52, 2.52, 2.53]}, "next_atom_beyond_those_A": 2.84, "Voronoi_volume_A3": 16.9, "Bader_charge_e": 0.03, "moment_muB": 0.5}, "top_over_its_two_ends_eV": {"r²SCAN": [1.85, 1.41]}, "top_over_the_lowest_form_eV": {"r²SCAN": 2.0}}, {"hop": 4, "between_forms": ["one that isn't listed", "one that isn't listed"], "atoms_that_move_A": [["Ru", 2.49]], "Ru_at_the_top": {"height_A": 0.77, "neighbours_A": {"Ru": [2.37, 2.46, 2.46, 2.51, 2.74, 2.85, 2.93, 2.93]}, "next_atom_beyond_those_A": 3.41, "Voronoi_volume_A3": 16.6, "Bader_charge_e": 0.07}, "top_over_the_lowest_form_eV": {"r²SCAN": 2.54}}, {"hop": 5, "between_forms": ["D", "G"], "atoms_that_move_A": [["Re", 2.47]], "Re_at_the_top": {"height_A": 0.8, "neighbours_A": {"Ru": [2.38, 2.46, 2.47, 2.48, 2.77, 2.86, 2.93, 2.93]}, "next_atom_beyond_those_A": 3.42, "Voronoi_volume_A3": 16.6, "Bader_charge_e": 0.37}, "top_over_its_two_ends_eV": {"r²SCAN": [2.49, 1.86]}, "top_over_the_lowest_form_eV": {"r²SCAN": 2.61}}], "lowest_route_along_[1-210]": {"hops_in_a_repeat": 5, "repeat_A": {"[1-210]": 2.7, "[10-1-2]": 0.0}, "highest_hop": 3, "migration_barrier_eV": {"r²SCAN": 2.0, "PBEsol": 2.07, "RPBE": 1.84}}, "lowest_route_along_[10-1-2]": {"hops_in_a_repeat": 14, "repeat_A": {"[1-210]": 1.35, "[10-1-2]": 4.86}, "highest_hop": 5, "migration_barrier_eV": {"r²SCAN": 2.61, "PBEsol": 2.63, "RPBE": 2.42}}}, {"defect": "Re as an interstitial, or on a site beside an interstitial Ru atom", "not_calculated": "The learned potential put this defect's forms, and any routes that it found, over 1 eV above another's."}], "result": {"in the perfect crystal": {"carried_in_r²SCAN_by": "Re in place of Ru, with one Ru vacancy", "activation_energy_eV": {"r²SCAN": 5.3, "PBEsol": 5.6, "RPBE": 4.95}}, "along [1-210]": {"carried_in_r²SCAN_by": "Re in place of Ru, with one Ru vacancy", "activation_energy_eV": {"r²SCAN": 3.96, "PBEsol": 4.24, "RPBE": 3.69}}, "along [10-1-2]": {"carried_in_r²SCAN_by": "Re in place of Ru, with one Ru vacancy", "activation_energy_eV": {"r²SCAN": 4.57, "PBEsol": 4.79, "RPBE": 4.26}}, "segregation_energy_eV_negative_if_bound": {"r²SCAN": -0.07, "PBEsol": -0.09, "RPBE": -0.06}, "easiest_top_over_the_lowest_state_in_the_perfect_crystal_eV": {"r²SCAN": 3.88, "PBEsol": 4.14, "RPBE": 3.63}, "easiest_direction_less_the_perfect_crystal_eV": {"r²SCAN": -1.34, "PBEsol": -1.36, "RPBE": -1.26}, "agreement": "The methods agree on the sign. In r²SCAN, PBEsol and RPBE the activation energy is lower along the boundary. They span 0.10 eV, or 7% of the largest.", "with_the_segregation_energy_counted": {"about": "That difference plus the segregation energy is the change in the activation energy of the flux of Re, while it's dilute and in equilibrium with the perfect crystal. A strongly bound one soon fills its sites, and then gains less.", "easiest_direction_less_the_perfect_crystal_eV": {"r²SCAN": -1.41, "PBEsol": -1.46, "RPBE": -1.32}, "agreement": "The methods agree on the sign. In r²SCAN, PBEsol and RPBE that flux has a lower activation energy along the boundary. They span 0.14 eV, or 10% of the largest."}, "log10_rates": {"about": "The common logarithm of (kT/h) exp(−E/kT), per second, with that activation energy as E. The prefactor is assumed, and entropies and correlation are left out, so it may be off by a few powers of ten.", "at_100_C": {"easiest direction": {"r²SCAN": -40.6, "PBEsol": -44.4, "RPBE": -36.9, "spread": 7.5}, "perfect crystal": {"r²SCAN": -58.7, "PBEsol": -62.7, "RPBE": -54.0, "spread": 8.7}}, "at_400_C": {"easiest direction": {"r²SCAN": -16.5, "PBEsol": -18.6, "RPBE": -14.5, "spread": 4.1}, "perfect crystal": {"r²SCAN": -26.5, "PBEsol": -28.8, "RPBE": -23.9, "spread": 4.9}}}}, "structures": {"of": "Re in place of Ru, with one Ru vacancy, at the boundary, relaxed in r²SCAN", "cell_A": [[6.7603, -4.8633, 0.0], [6.7603, 4.8633, 0.0], [0.0, 0.0, 28.8611]], "boundary_at_z_A": 14.43, "symbols": "Ru Ru Ru Ru Ru Ru Ru Ru Ru Ru Ru Ru Ru Ru Ru Ru Ru Ru Ru Ru Ru Ru Ru Ru Ru Ru Ru Ru Ru Ru Ru Ru Ru Ru Ru Ru Ru Ru Ru Ru Ru Ru Ru Ru Ru Ru Ru Ru Ru Ru Ru Ru Ru Ru Ru Ru Ru Ru Ru Ru Ru Ru Ru Ru Ru Ru Ru Ru Ru Ru Ru Ru Ru Ru Ru Ru Ru Ru Ru Ru Ru Ru Ru Ru Ru Ru Ru Ru Ru Ru Ru Ru Ru Ru Ru Ru Ru Ru Ru Ru Ru Ru Ru Ru Ru Ru Ru Ru Ru Ru Ru Ru Ru Ru Ru Ru Ru Ru Ru Ru Ru Ru Ru Ru Ru Ru Ru Ru Ru Ru Ru Ru Ru Ru Ru Ru Ru Ru Re", "lowest_form_A": [[2.03, 2.2, 0.0], [0.68, 4.43, 0.0], [0.68, 0.77, 1.88], [0.68, 0.77, 26.98], [4.73, 2.2, 0.0], [3.38, 4.43, 0.0], [3.38, 0.77, 1.88], [3.38, 0.77, 26.98], [7.44, 2.2, 0.0], [6.08, 4.43, 0.0], [6.08, 0.77, 1.88], [6.08, 0.77, 26.98], [10.14, 2.2, 0.0], [8.79, 4.43, 0.0], [8.79, 0.77, 1.88], [8.79, 0.77, 26.98], [12.84, 2.2, 0.0], [11.49, 4.43, 0.0], [11.49, 0.77, 1.88], [11.49, 0.77, 26.98], [0.68, 3.34, 2.28], [2.03, 1.85, 3.98], [-0.68, 4.47, 4.3], [0.68, 2.98, 6.02], [2.02, 0.74, 6.38], [-0.68, 4.12, 8.07], [0.67, 1.87, 8.42], [2.02, 0.38, 10.15], [-0.68, 3.0, 10.46], [0.67, 1.5, 12.17], [0.66, 4.1, 12.56], [-0.68, 2.66, 14.43], [0.66, 4.1, 16.3], [0.67, 1.5, 16.69], [-0.68, 3.0, 18.4], [2.02, 0.38, 18.71], [0.67, 1.87, 20.44], [-0.68, 4.11, 20.79], [2.02, 0.74, 22.48], [0.68, 2.98, 22.84], [-0.68, 4.47, 24.56], [2.03, 1.85, 24.88], [0.68, 3.34, 26.58], [3.38, 3.34, 2.28], [4.73, 1.86, 3.98], [2.03, 4.47, 4.3], [3.38, 2.98, 6.03], [4.73, 0.74, 6.37], [2.03, 4.11, 8.09], [3.38, 1.87, 8.43], [4.74, 0.38, 10.14], [2.01, 3.01, 10.49], [3.39, 1.5, 12.16], [3.38, 4.1, 12.54], [2.01, 2.67, 14.43], [3.42, 0.42, 14.43], [3.38, 4.1, 16.32], [3.39, 1.5, 16.7], [2.01, 3.01, 18.37], [4.74, 0.38, 18.72], [3.38, 1.87, 20.43], [2.02, 4.11, 20.77], [4.73, 0.74, 22.49], [3.38, 2.98, 22.83], [2.03, 4.47, 24.56], [4.73, 1.85, 24.88], [3.38, 3.34, 26.58], [6.08, 3.35, 2.28], [7.44, 1.86, 3.98], [4.73, 4.47, 4.3], [6.08, 2.98, 6.03], [7.44, 0.74, 6.37], [4.73, 4.11, 8.08], [6.08, 1.86, 8.43], [7.43, 0.38, 10.15], [4.74, 2.98, 10.48], [6.08, 1.5, 12.27], [6.07, 4.08, 12.57], [4.8, 2.65, 14.43], [6.07, 4.08, 16.29], [6.08, 1.5, 16.59], [4.74, 2.98, 18.38], [7.43, 0.38, 18.71], [6.08, 1.86, 20.43], [4.73, 4.11, 20.78], [7.44, 0.74, 22.49], [6.08, 2.98, 22.83], [4.73, 4.47, 24.56], [7.44, 1.86, 24.88], [6.08, 3.34, 26.58], [8.79, 3.34, 2.28], [10.14, 1.85, 3.98], [7.44, 4.47, 4.3], [8.79, 2.98, 6.03], [10.14, 0.74, 6.38], [7.44, 4.11, 8.09], [8.79, 1.87, 8.43], [10.14, 0.38, 10.15], [7.42, 2.98, 10.49], [8.78, 1.5, 12.17], [8.8, 4.09, 12.54], [7.36, 2.64, 14.43], [8.75, 0.42, 14.43], [8.8, 4.09, 16.32], [8.78, 1.5, 16.69], [7.42, 2.98, 18.37], [10.14, 0.38, 18.71], [8.79, 1.87, 20.43], [7.44, 4.11, 20.78], [10.14, 0.74, 22.48], [8.79, 2.98, 22.83], [7.44, 4.47, 24.56], [10.14, 1.85, 24.88], [8.79, 3.34, 26.58], [11.49, 3.34, 2.28], [12.84, 1.86, 3.98], [10.14, 4.47, 4.3], [11.49, 2.98, 6.03], [12.84, 0.74, 6.38], [10.14, 4.11, 8.09], [11.49, 1.87, 8.43], [12.84, 0.38, 10.14], [10.16, 3.0, 10.48], [11.49, 1.5, 12.16], [11.5, 4.09, 12.55], [10.16, 2.68, 14.43], [11.46, 0.41, 14.43], [11.5, 4.09, 16.31], [11.49, 1.5, 16.7], [10.16, 3.0, 18.38], [12.84, 0.38, 18.72], [11.49, 1.87, 20.43], [10.14, 4.11, 20.77], [12.84, 0.74, 22.48], [11.49, 2.98, 22.84], [10.14, 4.47, 24.56], [12.84, 1.86, 24.88], [11.49, 3.34, 26.58], [0.71, 0.41, 14.43]], "top_of_the_easiest_route_A": [[2.03, 2.2, 0.0], [0.68, 4.43, 0.0], [0.68, 0.77, 1.88], [0.68, 0.77, 26.98], [4.73, 2.2, 0.0], [3.38, 4.43, 0.0], [3.38, 0.77, 1.88], [3.38, 0.77, 26.98], [7.44, 2.2, 0.0], [6.08, 4.43, 0.0], [6.08, 0.77, 1.88], [6.08, 0.77, 26.98], [10.14, 2.2, 0.0], [8.79, 4.43, 0.0], [8.79, 0.77, 1.88], [8.79, 0.77, 26.98], [12.84, 2.2, 0.0], [11.49, 4.43, 0.0], [11.49, 0.77, 1.88], [11.49, 0.77, 26.98], [0.67, 3.34, 2.28], [2.03, 1.85, 3.98], [-0.68, 4.46, 4.3], [0.68, 2.97, 6.02], [2.02, 0.73, 6.36], [-0.7, 4.1, 8.1], [0.67, 1.85, 8.42], [2.04, 0.35, 10.13], [-0.69, 2.97, 10.48], [0.73, 1.47, 12.15], [0.67, 4.06, 12.55], [-0.67, 2.68, 14.46], [0.65, 4.15, 16.33], [0.68, 1.54, 16.69], [-0.7, 3.05, 18.38], [2.03, 0.41, 18.72], [0.67, 1.89, 20.44], [-0.68, 4.14, 20.78], [2.02, 0.76, 22.49], [0.67, 3.0, 22.84], [-0.68, 4.48, 24.56], [2.03, 1.86, 24.88], [0.67, 3.35, 26.58], [3.38, 3.34, 2.28], [4.73, 1.85, 3.98], [2.03, 4.46, 4.3], [3.38, 2.96, 6.03], [4.73, 0.73, 6.36], [2.02, 4.09, 8.08], [3.38, 1.84, 8.43], [4.72, 0.35, 10.13], [2.06, 2.97, 10.46], [3.38, 1.01, 13.44], [3.38, 3.89, 12.59], [1.98, 2.79, 14.54], [3.38, 4.14, 16.32], [3.38, 1.52, 16.56], [2.04, 3.01, 18.38], [4.72, 0.41, 18.72], [3.38, 1.89, 20.43], [2.02, 4.13, 20.78], [4.73, 0.76, 22.49], [3.38, 3.0, 22.84], [2.03, 4.48, 24.56], [4.73, 1.86, 24.88], [3.38, 3.35, 26.58], [6.08, 3.34, 2.28], [7.44, 1.84, 3.98], [4.73, 4.46, 4.3], [6.08, 2.97, 6.02], [7.43, 0.72, 6.37], [4.73, 4.08, 8.08], [6.08, 1.85, 8.42], [7.44, 0.35, 10.14], [4.7, 2.96, 10.46], [6.03, 1.47, 12.15], [6.08, 4.06, 12.56], [4.77, 2.79, 14.54], [6.01, 0.44, 14.41], [6.09, 4.15, 16.34], [6.07, 1.54, 16.69], [4.72, 3.0, 18.38], [7.44, 0.41, 18.72], [6.08, 1.89, 20.44], [4.73, 4.13, 20.78], [7.43, 0.76, 22.49], [6.08, 3.0, 22.84], [4.73, 4.48, 24.56], [7.44, 1.86, 24.88], [6.08, 3.35, 26.58], [8.79, 3.34, 2.28], [10.14, 1.85, 3.98], [7.44, 4.46, 4.3], [8.78, 2.97, 6.02], [10.14, 0.72, 6.38], [7.45, 4.1, 8.1], [8.79, 1.84, 8.42], [10.14, 0.33, 10.16], [7.44, 2.96, 10.48], [8.78, 1.44, 12.13], [8.76, 3.96, 12.53], [7.42, 2.68, 14.46], [8.77, 0.47, 14.42], [8.8, 4.12, 16.32], [8.79, 1.54, 16.7], [7.45, 3.04, 18.37], [10.14, 0.41, 18.73], [8.79, 1.89, 20.45], [7.44, 4.14, 20.77], [10.14, 0.76, 22.49], [8.79, 3.0, 22.84], [7.44, 4.48, 24.56], [10.14, 1.86, 24.88], [8.79, 3.35, 26.58], [11.49, 3.34, 2.28], [12.84, 1.84, 3.98], [10.14, 4.46, 4.3], [11.49, 2.97, 6.02], [12.85, 0.72, 6.37], [10.14, 4.08, 8.06], [11.48, 1.84, 8.42], [12.84, 0.35, 10.15], [10.14, 2.98, 10.45], [11.49, 1.44, 12.13], [11.52, 3.97, 12.53], [10.14, 2.72, 14.41], [11.5, 0.46, 14.42], [11.48, 4.12, 16.32], [11.49, 1.54, 16.7], [10.14, 3.02, 18.41], [12.84, 0.42, 18.72], [11.48, 1.89, 20.44], [10.14, 4.14, 20.79], [12.84, 0.76, 22.49], [11.49, 3.0, 22.84], [10.14, 4.49, 24.56], [12.84, 1.86, 24.88], [11.49, 3.35, 26.58], [0.76, 0.44, 14.41]]}, "run_times": ["search for forms and paths on the learned potential PET-MAD, 14 runs (95 to 140 atoms): 2 to 2,117 s each on 8 vCPUs (AMD EPYC, Intel Xeon).", "search for forms and paths on the learned potential PET-MAD, 2 runs (139 to 141 atoms): 1,877 to 3,642 s each on 16 vCPUs (AMD EPYC).", "force constants on the learned potential PET-MAD, from which DFT's optimiser starts, 11 runs (139 to 140 atoms): 36 to 162 s each on 8 vCPUs (AMD EPYC, Intel Xeon).", "r²SCAN relaxations of forms, paths and saddles in the DFT code, 12 runs (139 to 140 atoms): 13 to 95 s each on one H100.", "r²SCAN single point, with a search for lower electronic states, in the DFT code, 15 runs (139 to 140 atoms): 45 to 73 s each on one H100.", "PBEsol stresses of the perfect crystal, for its lattice, in the DFT code (2 atoms): 13 s on 16 vCPUs (AMD EPYC).", "PBEsol single point, with a search for lower electronic states, in the DFT code, 7 runs (139 to 140 atoms): 22 to 30 s each on one H100.", "RPBE stresses of the perfect crystal, for its lattice, in the DFT code (2 atoms): 13 s on 16 vCPUs (AMD EPYC).", "RPBE single point, with a search for lower electronic states, in the DFT code, 7 runs (139 to 140 atoms): 23 to 32 s each on one H100.", "r²SCAN single point, with a search for lower electronic states, in the DFT code (140 atoms): 725 s on 16 vCPUs (AMD EPYC).", "PBEsol single point, with a search for lower electronic states, in the DFT code (140 atoms): 348 s on 16 vCPUs (AMD EPYC).", "RPBE single point, with a search for lower electronic states, in the DFT code (140 atoms): 343 s on 16 vCPUs (AMD EPYC).", "r²SCAN relaxations of forms, paths and saddles in the DFT code, 14 runs (95 to 96 atoms): 264 to 792 s each on 8 vCPUs (AMD EPYC 9755).", "r²SCAN single point, with a search for lower electronic states, in the DFT code, 8 runs (95 to 96 atoms): 676 to 1,490 s each on 8 vCPUs (AMD EPYC, AMD EPYC 9755).", "PBEsol single point, with a search for lower electronic states, in the DFT code, 6 runs (95 to 96 atoms): 238 to 812 s each on 8 vCPUs (AMD EPYC, AMD EPYC 9755).", "RPBE single point, with a search for lower electronic states, in the DFT code, 6 runs (95 to 96 atoms): 251 to 635 s each on 8 vCPUs (AMD EPYC, AMD EPYC 9755)."]}